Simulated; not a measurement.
{"formula": "NaGdBr4", "space_group": "P-1", "property": "effective masses", "method": {"name": "r²SCAN+rVV10 without spin–orbit coupling or phonons, as the bare bands' conductivity masses, averaged over each edge's carriers at 300 K", "program": "The DFT code and BoltzTraP2 26.3.1"}, "notes": ["A carrier's mass is the harmonic mean over directions.", "The distance to the next band is the least at one k-point, among the states within 0.1 eV of the edge.", "A density-of-states mass is that of one band with both spins which would hold as many carriers.", "Spin–orbit coupling on its heavy atoms can change the masses markedly.", "The moments are held in their order, which a real crystal may have lost at 300 K. Another order, even of nearly the same energy, can halve or double a heavy mass.", "Values are capped at 50 mₑ. A heavier mass is only rough, and the interpolation's noise can make it far too light.", "Coordinates of k are in the reciprocal axes of the conventional cell.", "The remaining notes are on the crystal's structure and ground state.", "The gap of a halide in r²SCAN+rVV10 is typically 25 to 35% too narrow, by our tests.", "r²SCAN+rVV10 can choose the wrong magnetic order, or give one to a crystal that really has none."], "caution": "Some of these results are doubtful; see the notes after them.", "values": {"electron_mass_mₑ": "over 50", "electron_masses_by_direction_mₑ": {"at 13° from [1−10]": "over 50", "at 15° from [110]": "over 50", "at 2° from c": "over 50"}, "electron_density_of_states_mass_mₑ": 40, "effective_density_of_conduction_states_at_300_K_per_cm3": 6.4e+21, "conduction_bottom_at": "zone-boundary point k = (0, 0.5, −0.5)", "distance_to_the_next_conduction_band_of_its_spin_eV": 0.0, "distance_to_the_conduction_bottom_of_the_other_spin_eV": 0.74, "hole_mass_mₑ": 2.3, "hole_masses_by_direction_mₑ": {"at 24° from [1−11]": 1.3, "at 17° from [10−1]": 3.4, "at 25° from [111]": 4.5}, "hole_density_of_states_mass_mₑ": 2.0, "effective_density_of_valence_states_at_300_K_per_cm3": 7.2e+19, "valence_top_at": "Γ", "distance_to_the_next_valence_band_of_its_spin_eV": 0.0, "distance_to_the_valence_top_of_the_other_spin_eV": 0.05}, "structure": {"cell": {"a": 6.85, "b": 7.073, "c": 7.354, "alpha": 89.92, "beta": 88.19, "gamma": 80.24}, "sites": [["Na", "2i", 0.2228, 0.1822, 0.0507], ["Gd", "2i", 0.2097, 0.6985, 0.4416], ["Br", "2i", 0.06, 0.5015, 0.7533], ["Br", "2i", 0.0936, 0.0009, 0.7142], ["Br", "2i", 0.3984, 0.776, 0.1194], ["Br", "2i", 0.4238, 0.3004, 0.3857]], "relaxed_in": "r²SCAN+rVV10", "starting_structure": "a guess, made by putting other elements into another crystal's structure, and relaxing or resizing it with learned potentials"}, "ground_state": {"method": "r²SCAN+rVV10", "program": "dft", "energy_above_hull_meV_per_atom": 19, "magnetic_order": "ferromagnetic", "kind_of_order_is_decided_in_this_method": false}, "notes_on_the_results": {"notes": ["Electrons, whose edge lies at the zone-boundary point k = (0, 0.5, −0.5): 210 mₑ at 13° from [1−10], 520 at 15° from [110] and 2600 at 2° from c, with a harmonic mean of 420. Their density-of-states mass, that of one band with both spins which would hold as many carriers as all their valleys do, is 40.2 mₑ. At the edge's own wavevector, the next band of its spin lies 0.01 eV higher. Among the states within 0.1 eV of the edge, that vertical distance falls to zero. The other spin's edge lies about 0.74 eV higher.", "HSE06 puts the conduction bottom at zone-boundary point k = (0.5, 0, 0), so the electrons' masses may differ from these.", "The conduction bottom is probably gadolinium's empty 4f level, as it chiefly was in 161 of the 162 similar crystals with such heavy electrons whose edges we analysed. The electrons' masses then depend strongly on where that level falls, and in one repeat a second code's was nearly three times as heavy.", "The remaining notes are on the crystal's structure and ground state.", "The magnetic order is undecided, since the lowest states are too close to rank with confidence."], "on_the_method": {"known_error": "We have no test on magnets or on bands as narrow as its electrons', whose masses depend strongly on the functional, and whose real carriers often hop as small polarons."}}, "run_times": {"this_property": ["r²SCAN+rVV10 single point with band energies, 6 runs (12 atoms, 120 k-points, spin-polarised): from 32 s (bands at 1 k-point) to 57 s (bands at 320 k-points) on 16 vCPUs (Intel Xeon), summing to 4.7 min.", "BoltzTraP2, band interpolation and Boltzmann transport (12 atoms, 28 bands, 601 irreducible k-points): 10 s on 4 vCPUs (Intel Xeon).", "Together these used 76 vCPU-minutes."]}}